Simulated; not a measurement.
{"material": "Pbcm CaNb₂O₄(010) on R-3 MnTiO₃(01-12)", "family": "junctions of semiconductors and insulators", "design": {"substrate": "MnTiO3", "film": "CaNb2O4", "fit": 1}, "method": "One abrupt interface between two stoichiometric slabs in vacuum, at 0 K, with the film strained to the substrate. Indices are on the axes of each space group's standard setting. Each crystal was relaxed beforehand in r²SCAN+rVV10 in VASP. The learned potential PET-MAD ranked its faces and endings, and with D3 chose the arrangement, and but for magnetic metals and some other magnets set the film's thinning and inner displacements and each slab's far face, which DFT holds as they are. r²SCAN+rVV10 in our DFT code (PAW, 480 eV, dipole correction) relaxed up to 6 Å on each side of the interface, and the same atoms of each slab alone, for up to three pairs of endings. The values are those of the pair with the highest work of separation less the cost of its two cuts, which is the potential's less what the bare slabs gain in DFT. Band edges are those of the unstrained bulk crystals in HSE06, plus any spin–orbit shift from r²SCAN in VASP, lined up by the atoms' potentials in each slab's middle, and followed to the interface along any field there.", "check_against_measurements": {"summary": "The valence offsets were compared with published measurements on 103 pairs, whatever face was measured, and the conduction offsets on 40, many of them derived from measured gaps. They were 0.91 and 0.93 eV off (root mean square). Half of the valence offsets were within 0.38 eV, but 19 missed by over 1 eV, and the worst by 3.9 eV. Sorted afterwards, those with a face that is said to be made neutral by a partly filled plane, or with a warning of a field, did no better than predicting no change, and those with a gap of over 6 eV were about 1.2 eV off. The work and the dipole are unchecked. About a fifth of the library was added after this comparison: most of its magnets, ordered alloys and semimetals, every crystal of over 24 atoms, and those with Pr, Nd or a noble gas.", "properties": {"valence offset": {"bar": "missed, with a mean error in a change of 0.92 eV, against a bar of 0.35 and 1.76 for predicting no change", "least_change_taken_as_resolved": "0.95 eV"}, "conduction offset": {"bar": "missed, with a mean error in a change of 0.70 eV, against a bar of 0.35 and 1.42 for predicting no change", "least_change_taken_as_resolved": "0.95 eV"}}}, "known_limit": "Our DFT code often warns that a k-mesh, which is shifted off Γ, lacks the crystal's symmetry. For 107 bulk crystals with that warning, the HSE06 gaps were within 0.1 eV of VASP's. Its effect on the slabs is untested.", "warnings": ["HSE06 can miss a magnet's gap by over 1 eV. It makes those of iron(III)'s and chromium(III)'s oxides too wide, and those of manganese(II)'s compounds too narrow.", "Only those faces of CaNb₂O₄ that have small cells were tried, so it may have one of lower energy.", "Nothing tests how far the two crystals would react in time, or whether this interface could be grown. Other faces, endings or oxygen contents can give very different values."], "caution": "Some of these results are doubtful; see the notes after them.", "substrate": {"formula": "MnTiO3", "space_group": "R-3", "lattice_lengths_A": [5.113, 5.113, 14.144], "face": "(01-12)", "cells_in_the_ending": 1, "outer_planes_before_relaxing": "O₂, MnTi at 0.4 Å, O₂ at 1.2 Å, MnTiO at 2.1 Å", "on_the_relaxed_bare_face": "each element's outermost atom lies at a depth of 0.0 Å for O, 0.4 Å for Mn and 0.6 Å for Ti", "space_group_note": "The group is that without the spins. The cell was relaxed in a magnetic order of lower symmetry.", "hse06_gap_eV": 3.36, "r2scan_rvv10_gap_without_spin_orbit_coupling_eV": 1.86, "spin_orbit_coupling_included": false, "bare_ionisation_energy_eV": 6.0, "bare_electron_affinity_eV": 2.64}, "film": {"formula": "CaNb2O4", "space_group": "Pbcm", "lattice_lengths_A": [5.048, 11.88, 5.831], "face": "(010)", "cells_in_the_ending": 1, "outer_planes_before_relaxing": "Ca, O₄ at 1.6 Å, Nb₄ at 2.9 Å (the cut goes through a plane of Ca₂, and leaves it partly filled, with Ca)", "on_the_relaxed_bare_face": "each element's outermost atom lies at a depth of 0.0 Å for Ca, 1.4 Å for O and 2.7 Å for Nb", "note": "The lattice lengths are the unstrained crystal's, and the bare levels the strained film's.", "hse06_gap_eV": 2.09, "r2scan_rvv10_gap_without_spin_orbit_coupling_eV": 1.5, "spin_orbit_coupling_included": true, "bare_ionisation_energy_eV": 2.14, "bare_electron_affinity_eV": 0.05}, "fit": "1 cell of CaNb₂O₄(010) on 1 of MnTiO₃(01-12), with [100] along [2-1-10], in 28.4 Å² and 106 atoms; the film is strained by +1.3% and −4.6% in the plane and +0.7% along its normal", "values": {"valence_offset_eV": 2.74, "conduction_offset_eV": 1.48, "work_of_separation_J_per_m2": 1.13, "shortest_distance_across_A": 2.25, "interface_dipole_eV": -1.11, "alignment": "staggered (type II), with the lower conduction edge in MnTiO₃ and the higher valence edge in CaNb₂O₄"}, "standard_errors": {"valence_offset_eV": 0.2, "conduction_offset_eV": 0.2, "interface_dipole_eV": 0.2}, "definitions": {"valence_offset_eV": "The film's valence edge less the substrate's.", "conduction_offset_eV": "The film's conduction edge less the substrate's.", "work_of_separation_J_per_m2": "The energy to part the interface into two relaxed slabs, with the film still strained.", "shortest_distance_across_A": "The shortest distance between an atom of the substrate and one of the film.", "interface_dipole_eV": "How far joining raises the film's levels against the substrate's, from where a common vacuum level puts them.", "standard_errors": "Rough allowances for tied endings, a field in a slab, charge in r²SCAN's bands or a semimetal's gap on the k-mesh. They aren't statistical, and leave out the method's own error."}, "search": ["the learned potential PET-MAD, with D3's dispersion, relaxed 32 placings of 2 pairs of endings, and has a work of separation of 1.51 J/m² for this one", "MnTiO₃ ends, before relaxing and in one cell of its face, in O₂, MnTi at 0.4 Å, O₂ at 1.2 Å, MnTiO at 2.1 Å", "CaNb₂O₄ ends, before relaxing and in one cell of its face, in Ca, O₄ at 1.6 Å, Nb₄ at 2.9 Å (the cut goes through a plane of Ca₂, and leaves it partly filled, with Ca)", "the potential has no spin, and was given Mg in place of Mn"], "other_endings": ["1 more pair of endings gave no result in DFT"], "bonding": "shortest distance across 2.25 Å (Ca–O, the film's atom first); contacts within 1.17 times their covalent radii and 0.7 Å of both atoms' shortest: Ca–O 10.5 per nm² at 2.25–2.59 Å", "magnetism": ["bulk MnTiO₃ is antiferromagnetic, with 4.4 µB on Mn, which came lowest from 8 collinear starts in VASP's r²SCAN before it was relaxed, though another nearly ties with it; longer and non-collinear orders weren't tried, and the real crystal's may differ", "in our DFT code's spheres, which differ from VASP's, its magnetic atoms nearest the interface have 3.9 µB on Mn, against 3.9 µB on Mn at the bare face; inside the slab they have 4.0 µB on Mn", "MnTiO₃'s cells are counted as magnetic ones, and its slab's moments needn't cancel", "with spins started as in the bulk, the joined cell has −0.6 µB, and its parts 0.0"], "moments_of_the_structures_atoms_bohr_magnetons": [0.01, -0.01, -3.88, -0.08, 0.01, 0.01, -0.02, 3.96, 0.0, -0.02, -0.0, 0.0, -3.93, -0.02, 0.0, -0.0, 0.01, 4.03, -0.0, 0.0, -0.0, 0.0, -4.04, -0.02, 0.0, -0.0, 0.02, 4.04, -0.0, 0.0, -0.0, 0.01, -4.02, -0.01, 0.0, -0.0, 0.01, 3.96, -0.01, -0.0, 0.01, -0.01, -4.0, -0.2, 0.01, -0.01, -0.06, 3.9, 0.02, 0.0, 0.0, -0.0, -0.0, -0.0, -0.0, -0.0, -0.0, -0.0, -0.0, -0.0, -0.0, -0.0, -0.0, 0.0, -0.0, -0.0, -0.0, -0.0, -0.0, -0.0, -0.0, -0.0, -0.0, -0.0, -0.0, -0.0, -0.0, -0.0, -0.0, 0.0, 0.0, 0.0, 0.0, 0.0, 0.0, 0.0, 0.0, 0.0, 0.0, 0.0, 0.0, -0.0, -0.0, 0.0, 0.0, 0.0, 0.0, 0.0, 0.0, 0.0, 0.0, 0.0, 0.0, 0.0, 0.0, 0.0], "structure": {"cell_A": [[5.113, 0.0, 0.0], [0.0, 5.563, 0.0], [0.0, 0.0, 56.0]], "symbols": "O O Mn Ti O O Ti Mn O O O O Mn Ti O O Ti Mn O O O O Mn Ti O O Ti Mn O O O O Mn Ti O O Ti Mn O O O O Mn Ti O O Ti Mn O O Ca O O O O Nb Nb Nb Nb O O O O Ca Ca O O O O Nb Nb Nb Nb O O O O Ca Ca O O O O Nb Nb Nb Nb O O O O Ca Ca O O O O Nb Nb Nb Nb O O O O Ca", "substrate_atoms": 50, "positions_from_the_learned_potential_A": [[4.37, 4.11, 7.06], [3.49, 1.23, 7.15], [2.69, 3.13, 7.46], [4.89, 0.19, 7.56], [1.07, 1.78, 8.01], [1.59, 4.75, 8.15], [2.42, 0.68, 8.86], [0.05, 3.32, 8.88], [4.23, 5.51, 9.27], [3.27, 2.63, 9.36], [1.83, 0.79, 10.63], [0.87, 3.55, 10.75], [5.11, 5.55, 11.08], [2.56, 2.76, 11.05], [3.56, 4.17, 11.73], [4.11, 1.63, 11.85], [0.0, 3.06, 12.56], [2.56, 0.21, 12.6], [1.68, 2.26, 12.85], [0.68, 4.98, 13.02], [4.43, 3.17, 14.32], [3.43, 0.33, 14.49], [2.56, 2.38, 14.73], [0.0, 5.09, 14.77], [1.0, 0.96, 15.49], [1.56, 3.98, 15.6], [2.56, 5.41, 16.32], [0.0, 2.56, 16.36], [4.24, 4.61, 16.6], [3.24, 1.76, 16.77], [1.88, 5.52, 18.07], [0.88, 2.68, 18.24], [0.0, 4.72, 18.49], [2.56, 1.88, 18.53], [3.58, 3.31, 19.23], [4.13, 0.73, 19.34], [5.11, 2.16, 19.98], [2.56, 4.95, 19.96], [1.69, 1.38, 20.35], [0.76, 4.12, 20.51], [4.41, 2.32, 21.73], [3.42, 4.98, 21.79], [2.52, 1.65, 22.14], [0.08, 4.18, 22.22], [0.96, 0.12, 22.98], [1.47, 3.09, 23.22], [2.72, 4.77, 23.47], [5.01, 1.74, 23.56], [4.05, 3.62, 23.98], [3.3, 0.87, 23.98], [0.73, 5.18, 48.94], [1.62, 1.03, 47.56], [1.62, 3.78, 47.56], [4.17, 5.18, 47.57], [4.2, 2.4, 47.49], [2.5, 5.18, 46.27], [5.04, 3.78, 46.23], [5.04, 1.02, 46.23], [2.51, 2.4, 46.26], [4.18, 5.18, 44.95], [4.15, 2.4, 44.93], [1.65, 1.0, 44.91], [1.65, 3.8, 44.91], [0.65, 2.4, 43.31], [2.68, 5.18, 43.23], [1.71, 1.03, 41.63], [1.71, 3.77, 41.63], [4.27, 5.18, 41.6], [4.29, 2.4, 41.56], [0.84, 5.18, 40.32], [3.41, 3.79, 40.28], [3.41, 1.01, 40.28], [0.84, 2.4, 40.24], [4.29, 5.18, 39.0], [4.27, 2.4, 38.96], [1.71, 0.99, 38.93], [1.71, 3.82, 38.94], [2.69, 2.4, 37.33], [0.65, 5.18, 37.25], [1.63, 1.03, 35.65], [1.63, 3.77, 35.65], [4.18, 5.18, 35.62], [4.16, 2.4, 35.58], [2.49, 5.18, 34.34], [5.03, 3.79, 34.3], [5.03, 1.01, 34.3], [2.49, 2.4, 34.26], [4.16, 5.18, 33.02], [4.18, 2.4, 32.98], [1.63, 0.99, 32.95], [1.63, 3.82, 32.95], [0.65, 2.4, 31.35], [2.68, 5.18, 31.27], [1.69, 1.02, 29.68], [1.69, 3.78, 29.68], [4.29, 5.18, 29.67], [4.28, 2.4, 29.64], [0.83, 5.18, 28.33], [3.42, 3.79, 28.36], [3.42, 1.0, 28.36], [0.84, 2.4, 28.31], [4.26, 5.18, 27.11], [4.28, 2.39, 27.05], [1.72, 1.0, 27.05], [1.73, 3.8, 27.05], [2.64, 2.38, 25.54]], "relaxed_positions_A": [[4.37, 4.11, 7.06], [3.49, 1.23, 7.15], [2.69, 3.13, 7.46], [4.89, 0.19, 7.56], [1.07, 1.78, 8.01], [1.59, 4.75, 8.15], [2.42, 0.68, 8.86], [0.05, 3.32, 8.88], [4.23, 5.51, 9.27], [3.27, 2.63, 9.36], [1.83, 0.79, 10.63], [0.87, 3.55, 10.75], [5.11, 5.55, 11.08], [2.56, 2.76, 11.05], [3.56, 4.17, 11.73], [4.11, 1.63, 11.85], [0.0, 3.06, 12.56], [2.56, 0.21, 12.6], [1.68, 2.26, 12.85], [0.68, 4.98, 13.02], [4.43, 3.17, 14.32], [3.43, 0.33, 14.49], [2.56, 2.38, 14.73], [0.0, 5.09, 14.77], [1.0, 0.96, 15.49], [1.56, 3.98, 15.6], [2.56, 5.41, 16.32], [0.0, 2.56, 16.36], [4.24, 4.61, 16.6], [3.24, 1.76, 16.77], [1.88, 5.52, 18.07], [0.88, 2.68, 18.24], [0.0, 4.72, 18.49], [2.56, 1.88, 18.53], [3.56, 3.3, 19.22], [4.12, 0.77, 19.32], [5.12, 2.2, 20.04], [2.52, 4.9, 20.03], [1.68, 1.38, 20.34], [0.71, 4.06, 20.56], [4.42, 2.26, 21.78], [3.42, 4.97, 21.85], [2.49, 1.67, 22.19], [0.01, 4.14, 22.37], [0.95, 0.09, 23.02], [1.51, 3.1, 23.36], [2.7, 4.76, 23.55], [5.03, 1.7, 23.73], [4.07, 3.62, 24.06], [3.26, 0.84, 24.13], [0.72, 5.19, 49.0], [1.61, 1.03, 47.61], [1.61, 3.78, 47.61], [4.16, 5.19, 47.62], [4.19, 2.41, 47.55], [2.49, 5.19, 46.32], [5.03, 3.79, 46.28], [5.03, 1.03, 46.28], [2.5, 2.41, 46.31], [4.17, 5.19, 45.0], [4.15, 2.41, 44.98], [1.64, 1.01, 44.96], [1.64, 3.81, 44.96], [0.64, 2.41, 43.36], [2.68, 5.19, 43.29], [1.7, 1.04, 41.68], [1.7, 3.78, 41.68], [4.26, 5.19, 41.65], [4.28, 2.41, 41.61], [0.83, 5.19, 40.37], [3.4, 3.8, 40.33], [3.41, 1.02, 40.33], [0.83, 2.41, 40.29], [4.28, 5.19, 39.05], [4.26, 2.41, 39.01], [1.7, 1.0, 38.99], [1.7, 3.83, 38.99], [2.68, 2.41, 37.38], [0.64, 5.19, 37.3], [1.62, 1.04, 35.7], [1.62, 3.78, 35.7], [4.17, 5.19, 35.67], [4.15, 2.41, 35.63], [2.48, 5.19, 34.39], [5.02, 3.8, 34.35], [5.02, 1.02, 34.35], [2.48, 2.41, 34.31], [4.15, 5.19, 33.07], [4.17, 2.41, 33.03], [1.62, 1.0, 33.01], [1.62, 3.83, 33.01], [0.64, 2.41, 31.4], [2.68, 5.19, 31.32], [1.69, 1.04, 29.73], [1.69, 3.79, 29.73], [4.27, 5.19, 29.71], [4.28, 2.41, 29.68], [0.83, 5.19, 28.39], [3.42, 3.81, 28.41], [3.42, 1.01, 28.41], [0.85, 2.41, 28.36], [4.26, 5.19, 27.17], [4.26, 2.4, 27.1], [1.72, 1.02, 27.1], [1.73, 3.82, 27.1], [2.61, 2.41, 25.6]], "largest_force_eV_per_A": 0.038}, "notes_on_the_results": {"warnings": ["Alone, the slab of CaNb₂O₄ has states deep in its gap, as a face that isn't fully reconstructed does. Its bare levels, the dipole and the work may therefore be far from a real surface's, and so may the line-up where the crystals hardly bond.", "In r²SCAN's narrower gaps the two crystals' bands overlap, so charge that passes between them may make the offsets too small."]}, "run_times": ["structure search with the learned potential PET-MAD and D3 (106 atoms): 222 s on 16 vCPUs (AMD EPYC).", "r²SCAN+rVV10 potentials and edges of a bulk crystal in our DFT code, 2 runs (10 to 28 atoms): 12 to 14 s each on 16 vCPUs (AMD EPYC, Intel Xeon).", "HSE06 band edges of a bulk crystal in our DFT code (10 atoms): 20 s on 16 vCPUs (AMD EPYC).", "HSE06 band edges of a bulk crystal in our DFT code (28 atoms): 9 s on 60 vCPUs (AMD EPYC).", "r²SCAN+rVV10 relaxation of a slab in our DFT code, 4 runs (56 to 106 atoms): 309 to 9,628 s each on 16 vCPUs (Intel Xeon).", "r²SCAN+rVV10 single point of a slab in our DFT code, 3 runs (56 to 106 atoms): 121 to 1,835 s each on 16 vCPUs (Intel Xeon).", "r²SCAN+rVV10 relaxation of a slab in our DFT code (50 atoms): 158 s on 16 vCPUs (Intel Xeon).", "r²SCAN+rVV10 single point of a slab in our DFT code (50 atoms): 47 s on 16 vCPUs (Intel Xeon)."]}